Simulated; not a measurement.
{"reaction": "NiCl2 + Al(N(CH3)2)3 → Ni(N(CH3)2)Cl + Al(N(CH3)2)2Cl", "what": "Exchange of ligands in the gas: Cl on Ni changes places with N(CH3)2 on the Al of Al(N(CH3)2)3.", "about": "One reaction of two uncharged molecules in the gas. The first is a precursor for atomic layer or chemical vapour deposition, a fragment of one or the product of its earlier exchanges, and the other a co-reactant, etchant, by-product or radical that it may meet. Such reactions run where doses overlap, and are only analogues of those on a surface. The reaction was listed by rule, so the same pair may react faster in another way, and its molecules may never have been made. Each is taken as a monomer, though some, such as BH3 and many of Al's, dimerise. Formulas show which atoms are joined, and no multiple bonds.", "method": {"program": "PySCF 2.15.1, in Gaussian basis sets with density fitting. Elements beyond Kr have scalar-relativistic core potentials, and lighter ones no relativity.", "search": "The learned potential OrbMol-v2 searched each molecule's shapes, conformers and spins. It sought the path from random guesses with the bonds half made, and by drawing the free molecules together, and followed each saddle down on both sides. Isomers of one complex are taken to interconvert freely.", "structures": "The lowest few forms of each molecule and the lowest path's saddles were relaxed in ωB97X-D3(BJ), in def2-TZVP with def2-SVP on C and H. So were that path's intermediates, and the reactants' complex and the deepest one where the potential binds them by over 34 kJ/mol, in one whole spin. That functional also gave the harmonic vibrations (by finite differences), the dipoles, the Mayer bond orders and the Hirshfeld charges, whose free atoms are spherical, spin-restricted Hartree–Fock ones. A structure that is marked as repeated is ωB97X-V's instead, as are its vibrations.", "energies": "Single points on those structures in def2-TZVPD, with no counterpoise correction. ωB97M-V is the main method, and each molecule has the spin that is lowest in it. Open shells are unrestricted, and so is a singlet saddle, pair's complex or molecule with a partly filled d shell, where ωB97X-D3(BJ) finds that lower. Those states were tested for stability only in that functional, from which the others start. The d⁰ molecules of Cr, Ru and Os were tested too, unless a doubt says otherwise, but are taken as open shells only where all four functionals prefer that by 8 kJ/mol or more, since exact exchange favours it. Other singlet molecules are restricted and untested. r²SCAN has no exact exchange, and usually puts barriers too low. Spin–orbit coupling is left out, but for the levels of free O, OH and halogen atoms, which are from separate first-order PBE0 runs in our DFT code.", "thermal_terms": "Ideal gases at 1 bar, of rigid rotors with unscaled harmonic vibrations, each in one conformer. The entropy of modes under about 100 cm⁻¹ is damped by Grimme's formula. All the methods share these terms.", "rates": "Transition-state theory from the free reactants over each saddle, with Eckart's tunnelling. That is in series with their meeting, as hard spheres 5 Å across, and with the products' parting, by detailed balance with such a meeting (or for a single product, with its falling apart at kT/h). They're forward rates, in the limit of high pressure, with any complex in a steady state. An error of 10 kJ/mol changes one eightfold at 300 °C. The shared entropies' error can be tenfold too, and isn't in the spread."}, "known_errors": ["Against measurements on small molecules, ωB97M-V missed three of our five marks. Its reaction enthalpies are off by 7 kJ/mol on average (8%) in 27 cases with no transition metal, which passed, and by 20 (24%) in 14 with one, which missed. Its 16 rates of abstraction are off threefold on average, which passed. Its 12 other rates are off twentyfold, and their changes between like cases by 106%, which missed. The worst are its only two of transition metals: Ti(NMe2)4 with NH3 is ten million times too slow, for no known reason, and Fe(CO)4 with H2, which changes spin, 20,000 times too fast. Its 20 activation energies are off by 7 kJ/mol (42%), which missed. In that order CCSD(T), which lacks that Ti case, is off by 6%, 16%, elevenfold, eightfold and 21%. Four more cases have no calculated rate. Nearly all the rates are of silanes and germanes, and none is of Mo, W, Ru, Rh or Ir, nor of an exchange between centres, a silylation, an addition to an oxo or a transfer of O.", "In 47 random cases with a rate, most of them small, a separate search from other random starts gave one over ten times higher in 1 (2%), by 300,000 times, and over ten times lower in 2.", "DFT refines only the potential's lowest saddle for a stage, unless that fails. "], "molecules": {"NiCl2": {"spin": "triplet", "reacting_bonds": ["Ni–Cl 2.07 Å, order 1.15"], "charges_e": ["Ni +0.41"], "dipole_D": 0.01, "symmetry_number": 2}, "Al(N(CH3)2)3": {"spin": "singlet", "reacting_bonds": ["Al–N 1.78 Å, order 1.11"], "charges_e": ["Al +0.58"], "dipole_D": 0.0, "symmetry_number": 6}, "Ni(N(CH3)2)Cl": {"spin": "triplet", "other_spins_over_it_kJ_mol": {"singlet, as one determinant that mixes spins (⟨S²⟩ is 1.01 in ωB97M-V), so the pure spin's gap can be twice this": {"ωB97M-V": 38.3, "PW6B95-D3(BJ)": 32.3, "PBE0-D3(BJ)": 34.3, "r²SCAN-D4": 35.0}}, "reacting_bonds": ["Ni–N 1.77 Å, order 1.07"], "charges_e": ["Ni +0.34"], "dipole_D": 5.41, "symmetry_number": 2}, "Al(N(CH3)2)2Cl": {"spin": "singlet", "reacting_bonds": ["Al–Cl 2.10 Å, order 1.13"], "charges_e": ["Al +0.57"], "dipole_D": 2.26, "symmetry_number": 2}}, "reaction_enthalpy_at_298_K_kJ_mol": {"ωB97M-V": -20.6, "PW6B95-D3(BJ)": -27.2, "PBE0-D3(BJ)": -31.8, "r²SCAN-D4": -33.9, "range": "13.3 kJ/mol, 47% of their mean size", "signs": "agree"}, "of_which_zero_point_kJ_mol": -1.0, "reaction_entropy_at_298_K_J_mol_K": 37.0, "ωB97M-V_reaction_free_energy_at_1_bar_kJ_mol": {"100 °C": -34.6, "200 °C": -38.5, "300 °C": -42.4, "400 °C": -46.3}, "paths": [{"whole_spin": "triplet", "tries": 88, "path": "The lowest found. A lower one may exist.", "stages": [{"no_barrier": "On the potential the free reactants can fall together into the products' complex with no barrier. ωB97X-D3(BJ) single points at 25 places on that approach, from +7 to -283 kJ/mol over those molecules in their lowest spins, show none over 4 kJ/mol, though one between two of them wouldn't show, and that functional and basis tend to bind more than ωB97M-V does."}]}], "rates": {"no_saddle": "The methods enter only by the reaction's free energy, so their agreement says nothing of the rate's error.", "°C": [100, 200, 300, 400], "log10_rate_constant_cm3_per_molecule_and_s": {"hard spheres": [-9.6, -9.5, -9.5, -9.5]}, "ωB97M-V_log10_chance_per_collision": [0.0, 0.0, 0.0, 0.0], "ωB97M-V_limited_at_300_°C_by": "the reactants' meeting, so this is only a ceiling, and the need to line up can make the real rate far lower"}, "doubts": ["Some of these results are doubtful; see the notes after them."], "notes_on_the_results": {"doubts": ["At 100 °C and 1 bar a complex's free energy in ωB97M-V is 143 kJ/mol under both the free reactants' and the products'. So once collisions have cooled it the pair can be held there, and the products may come far more slowly than this rate, which counts only free reactants."]}, "run_times": ["search over shapes, conformers and spins, with the learned potential OrbMol-v2, 3 runs (3 to 20 atoms): 12 to 57 s each on 4 vCPUs (AMD EPYC, Intel Xeon).", "ωB97X-D3(BJ) relaxations and vibrations, and single points in four functionals, in PySCF, 2 runs (3 to 28 atoms): 596 to 1,302 s each on 16 vCPUs (AMD EPYC).", "search over shapes, conformers and spins, with the learned potential OrbMol-v2 (28 atoms): 123 s on 16 vCPUs (AMD EPYC).", "ωB97X-D3(BJ) relaxations and vibrations, and single points in four functionals, in PySCF, 2 runs (11 to 20 atoms): 1,005 to 1,556 s each on 8 vCPUs (AMD EPYC).", "search for a reaction's path, with the learned potential OrbMol-v2 (31 atoms): 1,684 s on 16 vCPUs (AMD EPYC).", "ωB97X-D3(BJ) single points along a path, in PySCF (31 atoms): 13,937 s on 16 vCPUs (AMD EPYC).", "ωB97X-D3(BJ) relaxation of a complex, its vibrations, and single points in four functionals, in PySCF (31 atoms): 17,652 s on 16 vCPUs (AMD EPYC).", "ωB97X-V relaxation of a complex, its vibrations, and single points in four functionals, in PySCF (31 atoms): 12,428 s on 32 vCPUs (AMD EPYC)."]}